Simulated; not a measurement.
{"material": "P-3m1 MgBr₂(0001) on Cmcm AgCuS(001)", "family": "junctions of semiconductors and insulators", "design": {"substrate": "AgCuS", "film": "MgBr2", "fit": 1}, "method": "One abrupt interface between two stoichiometric slabs in vacuum, at 0 K, with the film strained to the substrate. Indices are on the axes of each space group's standard setting. Each crystal was relaxed beforehand in r²SCAN+rVV10 in VASP. The learned potential PET-MAD ranked its faces and endings, and with D3 chose the arrangement, and but for magnetic metals and some other magnets set the film's thinning and inner displacements and each slab's far face, which DFT holds as they are. r²SCAN+rVV10 in our DFT code (PAW, 480 eV, dipole correction) relaxed up to 6 Å on each side of the interface, and the same atoms of each slab alone, for up to three pairs of endings. The values are those of the pair with the highest work of separation less the cost of its two cuts, which is the potential's less what the bare slabs gain in DFT. Band edges are those of the unstrained bulk crystals in HSE06, plus any spin–orbit shift from r²SCAN in VASP, lined up by the atoms' potentials in each slab's middle, and followed to the interface along any field there.", "check_against_measurements": {"summary": "The valence offsets were compared with published measurements on 103 pairs, whatever face was measured, and the conduction offsets on 40, many of them derived from measured gaps. They were 0.91 and 0.93 eV off (root mean square). Half of the valence offsets were within 0.38 eV, but 19 missed by over 1 eV, and the worst by 3.9 eV. Sorted afterwards, those with a face that is said to be made neutral by a partly filled plane, or with a warning of a field, did no better than predicting no change, and those with a gap of over 6 eV were about 1.2 eV off. The work and the dipole are unchecked. About a fifth of the library was added after this comparison: most of its magnets, ordered alloys and semimetals, every crystal of over 24 atoms, and those with Pr, Nd or a noble gas.", "properties": {"valence offset": {"bar": "missed, with a mean error in a change of 0.92 eV, against a bar of 0.35 and 1.76 for predicting no change", "least_change_taken_as_resolved": "0.95 eV"}, "conduction offset": {"bar": "missed, with a mean error in a change of 0.70 eV, against a bar of 0.35 and 1.42 for predicting no change", "least_change_taken_as_resolved": "0.95 eV"}}}, "warnings": ["Nothing tests how far the two crystals would react in time, or whether this interface could be grown. Other faces, endings or oxygen contents can give very different values."], "caution": "Some of these results are doubtful; see the notes after them.", "substrate": {"formula": "AgCuS", "space_group": "Cmcm", "lattice_lengths_A": [3.934, 6.718, 8.112], "face": "(001)", "cells_in_the_ending": 4, "outer_planes_before_relaxing": "Cu₄S₃, Ag₄ at 2.0 Å", "on_the_relaxed_bare_face": "each element's outermost atom lies at a depth of 0.0 Å for S, 0.2 Å for Cu and 2.1 Å for Ag", "hse06_gap_eV": 1.13, "r2scan_rvv10_gap_without_spin_orbit_coupling_eV": 0.47, "spin_orbit_coupling_included": true, "bare_ionisation_energy_eV": 5.17, "bare_electron_affinity_eV": 4.04}, "film": {"formula": "MgBr2", "space_group": "P-3m1", "lattice_lengths_A": [3.824, 3.824, 6.25], "face": "(0001)", "cells_in_the_ending": 1, "outer_planes_before_relaxing": "Br, Mg at 1.5 Å, Br at 3.0 Å", "on_the_relaxed_bare_face": "each element's outermost atom lies at a depth of 0.0 Å for Br and 1.5 Å for Mg", "note": "The lattice lengths are the unstrained crystal's, and the bare levels the strained film's.", "hse06_gap_eV": 5.46, "r2scan_rvv10_gap_without_spin_orbit_coupling_eV": 5.14, "spin_orbit_coupling_included": true, "bare_ionisation_energy_eV": 7.91, "bare_electron_affinity_eV": 2.46}, "fit": "4 cells of MgBr₂(0001) on 4 of AgCuS(001), with [1-210] along [1-10], in 52.9 Å² and 108 atoms; the film is strained by +2.9% and +1.4% in the plane and −1.1% along its normal", "values": {"valence_offset_eV": -3.16, "conduction_offset_eV": 1.17, "work_of_separation_J_per_m2": 0.22, "shortest_distance_across_A": 3.31, "interface_dipole_eV": -0.41, "alignment": "straddling (type I), with the lower conduction edge in AgCuS and the higher valence edge in AgCuS"}, "standard_errors": {"work_of_separation_J_per_m2": 0.03, "valence_offset_eV": 0.13, "conduction_offset_eV": 0.13, "interface_dipole_eV": 0.03, "shortest_distance_across_A": 0.13}, "definitions": {"valence_offset_eV": "The film's valence edge less the substrate's.", "conduction_offset_eV": "The film's conduction edge less the substrate's.", "work_of_separation_J_per_m2": "The energy to part the interface into two relaxed slabs, with the film still strained.", "shortest_distance_across_A": "The shortest distance between an atom of the substrate and one of the film.", "interface_dipole_eV": "How far joining raises the film's levels against the substrate's, from where a common vacuum level puts them.", "standard_errors": "Rough allowances for tied endings, a field in a slab, charge in r²SCAN's bands or a semimetal's gap on the k-mesh. They aren't statistical, and leave out the method's own error."}, "search": ["the learned potential PET-MAD, with D3's dispersion, relaxed 48 placings of 3 pairs of endings, and has a work of separation of 0.28 J/m² for this one", "AgCuS(001) is made neutral by a partly filled outer plane, and ends, before relaxing and in 4 cells of its face, in Cu₄S₃, Ag₄ at 2.0 Å", "MgBr₂ ends, before relaxing and in one cell of its face, in Br, Mg at 1.5 Å, Br at 3.0 Å"], "other_endings": ["in the same DFT with AgCuS ending in Cu₂S₂, Ag₄ at 2.0 Å, which ranks 0.01 J/m² behind: valence offset −3.42 eV, conduction offset +0.91 eV, dipole −0.47 eV and work of separation 0.16 J/m², with a bare ionisation energy of 4.97 eV for AgCuS and Br–Cu nearest across (its joined cell's furthest atom, of Ag, moved 2.31 Å; less sure, for a rearranged joined cell, a rearranged bare slab and a slab that may have changed form)", "in the same DFT with AgCuS ending in S, Ag₄ at 2.0 Å, which ranks 0.17 J/m² behind: valence offset −2.89 eV, conduction offset +1.44 eV, dipole +0.35 eV and work of separation 0.06 J/m², with a bare ionisation energy of 4.68 eV for AgCuS and Mg–S nearest across (its joined cell's furthest atom, of S, moved 2.01 Å; less sure, for next to no gap in the joined cell, states deep in a bare slab's gap, a rearranged joined cell and a rearranged bare slab)", "another pair of endings ties with the first, in this ranking or in the potential's alone, so its values could have come first"], "bonding": "shortest distance across 3.31 Å (Br–Cu, the film's atom first); contacts within 1.17 times their covalent radii and 0.7 Å of both atoms' shortest: none", "structure": {"cell_A": [[7.785, 0.0, 0.0], [-3.81, 6.79, 0.0], [0.0, 0.0, 56.0]], "symbols": "S Ag Ag Ag Ag Cu S Cu S Cu S Cu S Ag Ag Ag Ag Cu S Cu S Cu S Cu S Ag Ag Ag Ag Cu S Cu S Cu S Cu S Ag Ag Ag Ag Cu S Cu S Cu S Cu S Ag Ag Ag Ag Cu S Cu S Cu S Cu S Ag Ag Ag Ag Cu Cu S Cu S Cu S Br Mg Br Br Mg Br Br Mg Br Br Mg Br Br Mg Br Br Mg Br Br Mg Br Br Mg Br Br Mg Br Br Mg Br Br Mg Br Br Mg Br", "substrate_atoms": 72, "positions_from_the_learned_potential_A": [[5.11, 3.82, 6.79], [-2.55, 5.43, 8.57], [-1.18, 2.94, 8.45], [3.59, 0.18, 9.1], [3.76, 2.97, 8.58], [3.56, 4.76, 10.78], [1.62, 5.89, 10.56], [5.58, 1.33, 10.81], [3.57, 2.49, 10.96], [-0.24, 4.66, 10.81], [-2.24, 5.86, 10.95], [1.71, 1.28, 10.71], [-0.25, 2.42, 10.61], [7.72, 0.07, 12.56], [-1.74, 3.3, 12.63], [0.4, 6.6, 12.71], [1.9, 3.42, 12.56], [2.74, 5.23, 14.64], [4.71, 4.08, 14.64], [4.65, 1.84, 14.64], [6.61, 0.69, 14.64], [-1.15, 5.23, 14.64], [0.81, 4.08, 14.64], [0.76, 1.84, 14.64], [2.72, 0.69, 14.64], [0.0, 0.0, 16.66], [-1.9, 3.39, 16.66], [0.08, 6.79, 16.66], [1.99, 3.39, 16.66], [3.22, 4.95, 18.69], [1.26, 6.1, 18.69], [5.12, 1.56, 18.69], [3.16, 2.71, 18.69], [-0.67, 4.95, 18.69], [-2.63, 6.1, 18.69], [1.23, 1.56, 18.69], [-0.73, 2.71, 18.69], [0.0, 0.0, 20.72], [-1.9, 3.39, 20.72], [0.08, 6.79, 20.72], [1.99, 3.39, 20.72], [2.74, 5.23, 22.75], [4.71, 4.08, 22.75], [4.65, 1.84, 22.75], [6.61, 0.69, 22.75], [-1.15, 5.23, 22.75], [0.81, 4.08, 22.75], [0.76, 1.84, 22.75], [2.72, 0.69, 22.75], [0.0, 0.0, 24.78], [-1.9, 3.39, 24.78], [0.08, 6.79, 24.78], [1.99, 3.39, 24.78], [3.35, 4.92, 26.75], [1.41, 6.06, 26.7], [5.32, 1.54, 26.67], [3.35, 2.67, 26.72], [-0.41, 4.75, 26.67], [-2.4, 5.87, 26.69], [1.53, 1.32, 26.68], [-0.46, 2.53, 26.63], [-3.2, 6.14, 28.97], [-0.89, 1.86, 28.99], [3.79, 0.24, 28.51], [2.0, 3.38, 28.68], [2.09, 5.29, 30.56], [5.18, 0.9, 30.9], [7.23, 0.2, 30.94], [-0.45, 5.81, 30.83], [0.44, 3.87, 30.53], [1.0, 1.85, 31.28], [3.05, 1.16, 30.68], [-2.71, 6.31, 49.21], [3.06, 0.65, 47.73], [1.12, 1.78, 46.27], [-2.72, 6.32, 43.02], [3.05, 0.66, 41.55], [1.12, 1.79, 40.08], [-2.73, 6.32, 36.86], [3.05, 0.65, 35.42], [1.1, 1.8, 33.95], [-0.81, 2.91, 49.21], [1.15, 4.04, 47.73], [-0.78, 5.18, 46.27], [-0.82, 2.93, 43.02], [1.14, 4.06, 41.55], [-0.79, 5.19, 40.08], [-0.82, 2.93, 36.85], [1.13, 4.07, 35.43], [-0.81, 5.21, 33.9], [1.18, 6.31, 49.21], [6.95, 0.65, 47.73], [5.01, 1.78, 46.27], [1.17, 6.32, 43.02], [6.94, 0.66, 41.55], [5.01, 1.79, 40.08], [1.15, 6.32, 36.88], [6.91, 0.64, 35.44], [5.02, 1.79, 33.92], [3.08, 2.91, 49.21], [5.04, 4.04, 47.73], [3.11, 5.18, 46.27], [3.08, 2.93, 43.02], [5.04, 4.06, 41.55], [3.1, 5.19, 40.08], [3.07, 2.9, 36.86], [5.01, 4.05, 35.43], [3.08, 5.15, 33.95]], "relaxed_positions_A": [[5.11, 3.82, 6.79], [-2.55, 5.43, 8.57], [-1.18, 2.94, 8.45], [3.59, 0.18, 9.1], [3.76, 2.97, 8.58], [3.56, 4.76, 10.78], [1.62, 5.89, 10.56], [5.58, 1.33, 10.81], [3.57, 2.49, 10.96], [-0.24, 4.66, 10.81], [-2.24, 5.86, 10.95], [1.71, 1.28, 10.71], [-0.25, 2.42, 10.61], [7.72, 0.07, 12.56], [-1.74, 3.3, 12.63], [0.4, 6.6, 12.71], [1.9, 3.42, 12.56], [2.74, 5.23, 14.64], [4.71, 4.08, 14.64], [4.65, 1.84, 14.64], [6.61, 0.69, 14.64], [-1.15, 5.23, 14.64], [0.81, 4.08, 14.64], [0.76, 1.84, 14.64], [2.72, 0.69, 14.64], [0.0, 0.0, 16.66], [-1.9, 3.39, 16.66], [0.08, 6.79, 16.66], [1.99, 3.39, 16.66], [3.22, 4.95, 18.69], [1.26, 6.1, 18.69], [5.12, 1.56, 18.69], [3.16, 2.71, 18.69], [-0.67, 4.95, 18.69], [-2.63, 6.1, 18.69], [1.23, 1.56, 18.69], [-0.73, 2.71, 18.69], [0.0, 0.0, 20.72], [-1.9, 3.39, 20.72], [0.08, 6.79, 20.72], [1.99, 3.39, 20.72], [2.74, 5.23, 22.75], [4.71, 4.08, 22.75], [4.65, 1.84, 22.75], [6.61, 0.69, 22.75], [-1.15, 5.23, 22.75], [0.81, 4.08, 22.75], [0.76, 1.84, 22.75], [2.72, 0.69, 22.75], [0.0, 0.0, 24.78], [-1.9, 3.39, 24.78], [0.08, 6.79, 24.78], [1.99, 3.39, 24.78], [3.26, 4.96, 26.76], [1.32, 6.11, 26.77], [5.32, 1.57, 26.7], [3.31, 2.7, 26.73], [-0.49, 4.83, 26.73], [-2.49, 5.94, 26.74], [1.49, 1.37, 26.71], [-0.5, 2.6, 26.67], [-3.46, 6.32, 28.93], [-1.12, 2.1, 29.04], [3.72, 0.41, 28.57], [1.88, 3.43, 28.62], [2.14, 5.25, 30.57], [5.23, 0.89, 30.88], [7.23, 0.13, 31.11], [-0.41, 5.77, 30.79], [0.49, 3.84, 30.63], [0.99, 1.67, 30.68], [3.1, 1.11, 30.89], [-2.71, 6.27, 49.37], [3.06, 0.61, 47.9], [1.12, 1.74, 46.43], [-2.72, 6.28, 43.18], [3.05, 0.62, 41.71], [1.12, 1.76, 40.24], [-2.74, 6.28, 37.01], [3.03, 0.63, 35.52], [1.1, 1.76, 34.09], [-0.81, 2.87, 49.37], [1.15, 4.0, 47.9], [-0.78, 5.14, 46.43], [-0.82, 2.89, 43.18], [1.14, 4.02, 41.71], [-0.79, 5.15, 40.24], [-0.83, 2.89, 37.01], [1.12, 4.01, 35.55], [-0.82, 5.15, 34.06], [1.18, 6.27, 49.37], [6.95, 0.61, 47.9], [5.01, 1.74, 46.43], [1.17, 6.28, 43.18], [6.94, 0.62, 41.71], [5.01, 1.76, 40.24], [1.15, 6.28, 37.0], [6.93, 0.62, 35.53], [5.02, 1.76, 34.07], [3.08, 2.87, 49.37], [5.04, 4.0, 47.9], [3.11, 5.14, 46.43], [3.08, 2.89, 43.18], [5.04, 4.02, 41.71], [3.1, 5.15, 40.24], [3.06, 2.87, 37.02], [5.02, 4.02, 35.56], [3.08, 5.11, 34.09]], "largest_force_eV_per_A": 0.031}, "notes_on_the_results": {"warnings": ["Alone, the slab of AgCuS has states deep in its gap, as a face that isn't fully reconstructed does. Its bare levels, the dipole and the work may therefore be far from a real surface's, and so may the line-up where the crystals hardly bond.", "The joined cell has next to no gap in r²SCAN, so the offsets depend on how the states there are filled.", "The joined cell has rearranged, moving an atom of Ag in AgCuS by 1.5 Å, and another search could end elsewhere.", "Alone, the slab of AgCuS has rearranged, moving an atom of Ag by 1.9 Å, much as in the joined cell. Its bare levels are that slab's, and the work is measured against it."]}, "run_times": ["structure search with the learned potential PET-MAD and D3 (108 atoms): 246 s on 16 vCPUs (Intel Xeon).", "r²SCAN+rVV10 potentials and edges of a bulk crystal in our DFT code, 2 runs (3 to 6 atoms): 4 to 9 s each on 16 vCPUs (AMD EPYC).", "HSE06 band edges of a bulk crystal in our DFT code, 2 runs (3 to 6 atoms): 5 to 13 s each on 16 vCPUs (AMD EPYC).", "r²SCAN+rVV10 relaxation of a slab in our DFT code, 7 runs (36 to 108 atoms): 75 to 1,060 s each on 16 vCPUs (AMD EPYC, Intel Xeon).", "r²SCAN+rVV10 single point of a slab in our DFT code, 7 runs (36 to 108 atoms): 45 to 354 s each on 16 vCPUs (AMD EPYC, Intel Xeon)."]}